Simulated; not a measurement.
{"material": "Fm-3m Na₂O(111) on F-43m AlP(111)A", "family": "junctions of semiconductors and insulators", "design": {"substrate": "AlP", "film": "Na2O", "fit": 1}, "method": "One abrupt interface between two stoichiometric slabs in vacuum, at 0 K, with the film strained to the substrate. Indices are on the axes of each space group's standard setting. Each crystal was relaxed beforehand in r²SCAN+rVV10 in VASP. The learned potential PET-MAD ranked its faces and endings, and with D3 chose the arrangement, and but for magnetic metals and some other magnets set the film's thinning and inner displacements and each slab's far face, which DFT holds as they are. r²SCAN+rVV10 in our DFT code (PAW, 480 eV, dipole correction) relaxed up to 6 Å on each side of the interface, and the same atoms of each slab alone, for up to three pairs of endings. The values are those of the pair with the highest work of separation less the cost of its two cuts, which is the potential's less what the bare slabs gain in DFT. Band edges are those of the unstrained bulk crystals in HSE06, plus any spin–orbit shift from r²SCAN in VASP, lined up by the atoms' potentials in each slab's middle, and followed to the interface along any field there.", "check_against_measurements": {"summary": "The valence offsets were compared with published measurements on 103 pairs, whatever face was measured, and the conduction offsets on 40, many of them derived from measured gaps. They were 0.91 and 0.93 eV off (root mean square). Half of the valence offsets were within 0.38 eV, but 19 missed by over 1 eV, and the worst by 3.9 eV. Sorted afterwards, those with a face that is said to be made neutral by a partly filled plane, or with a warning of a field, did no better than predicting no change, and those with a gap of over 6 eV were about 1.2 eV off. The work and the dipole are unchecked. About a fifth of the library was added after this comparison: most of its magnets, ordered alloys and semimetals, every crystal of over 24 atoms, and those with Pr, Nd or a noble gas.", "properties": {"valence offset": {"bar": "missed, with a mean error in a change of 0.92 eV, against a bar of 0.35 and 1.76 for predicting no change", "least_change_taken_as_resolved": "0.95 eV"}, "conduction offset": {"bar": "missed, with a mean error in a change of 0.70 eV, against a bar of 0.35 and 1.42 for predicting no change", "least_change_taken_as_resolved": "0.95 eV"}}}, "known_limit": "Our DFT code often warns that a k-mesh, which is shifted off Γ, lacks the crystal's symmetry. For 107 bulk crystals with that warning, the HSE06 gaps were within 0.1 eV of VASP's. Its effect on the slabs is untested.", "warnings": ["Nothing tests how far the two crystals would react in time, or whether this interface could be grown. Other faces, endings or oxygen contents can give very different values."], "caution": "Some of these results are doubtful; see the notes after them.", "substrate": {"formula": "AlP", "space_group": "F-43m", "lattice_lengths_A": [5.464, 5.464, 5.464], "face": "(111)A", "cells_in_the_ending": 4, "outer_planes_before_relaxing": "Al₃, P₄ at 0.8 Å", "on_the_relaxed_bare_face": "each element's outermost atom lies at a depth of 0.0 Å for Al and 0.1 Å for P", "hse06_gap_eV": 2.27, "r2scan_rvv10_gap_without_spin_orbit_coupling_eV": 1.86, "spin_orbit_coupling_included": false, "bare_ionisation_energy_eV": 5.39, "bare_electron_affinity_eV": 3.12}, "film": {"formula": "Na2O", "space_group": "Fm-3m", "lattice_lengths_A": [5.461, 5.461, 5.461], "face": "(111)", "cells_in_the_ending": 1, "outer_planes_before_relaxing": "Na, O at 0.8 Å, Na at 1.6 Å", "on_the_relaxed_bare_face": "each element's outermost atom lies at a depth of 0.0 Å for Na and 0.8 Å for O", "note": "The lattice lengths are the unstrained crystal's, and the bare levels the strained film's.", "hse06_gap_eV": 3.59, "r2scan_rvv10_gap_without_spin_orbit_coupling_eV": 2.64, "spin_orbit_coupling_included": false, "bare_ionisation_energy_eV": 3.93, "bare_electron_affinity_eV": 0.34}, "fit": "4 cells of Na₂O(111) on 4 of AlP(111)A, with [1-10] along [10-1], in 51.7 Å² and 128 atoms; the film is strained by +0.1% and +0.1% in the plane and +0.1% along its normal", "values": {"valence_offset_eV": -2.84, "conduction_offset_eV": -1.51, "work_of_separation_J_per_m2": 1.88, "shortest_distance_across_A": 1.87, "interface_dipole_eV": -4.3, "alignment": "staggered (type II), with the lower conduction edge in Na₂O and the higher valence edge in AlP"}, "standard_errors": {"valence_offset_eV": 0.05, "conduction_offset_eV": 0.05, "interface_dipole_eV": 0.05}, "definitions": {"valence_offset_eV": "The film's valence edge less the substrate's.", "conduction_offset_eV": "The film's conduction edge less the substrate's.", "work_of_separation_J_per_m2": "The energy to part the interface into two relaxed slabs, with the film still strained.", "shortest_distance_across_A": "The shortest distance between an atom of the substrate and one of the film.", "interface_dipole_eV": "How far joining raises the film's levels against the substrate's, from where a common vacuum level puts them.", "standard_errors": "Rough allowances for tied endings, a field in a slab, charge in r²SCAN's bands or a semimetal's gap on the k-mesh. They aren't statistical, and leave out the method's own error."}, "search": ["the learned potential PET-MAD, with D3's dispersion, relaxed 32 placings of 2 pairs of endings, and has a work of separation of 2.22 J/m² for this one", "AlP(111)A is made neutral by a partly filled outer plane, and ends, before relaxing and in 4 cells of its face, in Al₃, P₄ at 0.8 Å", "Na₂O ends, before relaxing and in one cell of its face, in Na, O at 0.8 Å, Na at 1.6 Å"], "other_endings": [], "bonding": "shortest distance across 1.87 Å (O–Al, the film's atom first); contacts within 1.17 times their covalent radii and 0.7 Å of both atoms' shortest: O–Al 5.8 per nm² at 1.87 Å, Na–P 19.3 per nm² at 2.69–3.14 Å", "structure": {"cell_A": [[7.727, 0.0, 0.0], [3.863, 6.692, 0.0], [0.0, 0.0, 53.76]], "symbols": "Al P P P P Al Al Al Al P P P P Al Al Al Al P P P P Al Al Al Al P P P P Al Al Al Al P P P P Al Al Al Al P P P P Al Al Al Al P P P P Al Al Al Na O Na Na O Na Na O Na Na O Na Na O Na Na O Na Na O Na Na O Na Na O Na Na O Na Na O Na Na O Na Na O Na Na O Na Na O Na Na O Na Na O Na Na O Na Na O Na Na O Na Na O Na Na O Na Na O Na Na O Na", "substrate_atoms": 56, "positions_from_the_learned_potential_A": [[1.93, 1.12, 7.32], [3.77, 2.18, 8.22], [5.79, 5.69, 8.21], [7.82, 2.18, 8.21], [9.66, 5.58, 8.05], [11.44, 6.61, 9.09], [9.66, 3.51, 9.09], [7.87, 6.61, 9.09], [5.79, 3.35, 8.74], [5.79, 3.35, 11.21], [7.73, 6.69, 11.43], [9.66, 3.35, 11.43], [11.58, 6.69, 11.43], [1.93, 1.12, 12.15], [3.86, 4.46, 12.15], [5.8, 1.12, 12.15], [7.73, 4.46, 12.15], [7.73, 4.46, 14.52], [5.8, 1.12, 14.52], [3.86, 4.46, 14.52], [1.93, 1.12, 14.52], [3.86, 2.23, 15.31], [5.8, 5.58, 15.31], [7.73, 2.23, 15.31], [9.66, 5.58, 15.31], [9.66, 5.58, 17.68], [7.73, 2.23, 17.68], [5.8, 5.58, 17.68], [3.86, 2.23, 17.68], [5.8, 3.35, 18.46], [7.73, 6.69, 18.46], [1.93, 3.35, 18.46], [3.86, 6.69, 18.46], [0.0, 0.0, 20.83], [1.93, 3.35, 20.83], [7.73, 6.69, 20.83], [5.8, 3.35, 20.83], [7.73, 4.46, 21.62], [5.8, 1.12, 21.62], [3.86, 4.46, 21.62], [1.93, 1.12, 21.62], [1.93, 1.11, 23.97], [3.86, 4.46, 23.97], [5.8, 1.11, 23.97], [7.73, 4.46, 23.96], [9.65, 5.57, 24.78], [7.73, 2.24, 24.78], [5.8, 5.57, 24.78], [3.86, 2.23, 24.73], [3.87, 2.22, 27.11], [5.76, 5.59, 27.1], [7.73, 2.17, 27.1], [9.71, 5.59, 27.1], [9.6, 3.37, 27.79], [7.73, 6.61, 27.79], [5.86, 3.37, 27.79], [7.74, 6.67, 46.44], [7.74, 4.44, 45.62], [9.67, 5.56, 44.81], [7.73, 4.44, 43.24], [9.67, 5.56, 42.46], [7.73, 6.68, 41.67], [9.67, 5.56, 40.09], [7.73, 6.68, 39.3], [7.73, 4.45, 38.52], [7.73, 6.68, 36.94], [7.73, 4.45, 36.15], [9.67, 5.56, 35.36], [7.73, 4.45, 33.82], [9.63, 5.54, 33.0], [3.87, 0.03, 32.22], [9.73, 5.6, 30.73], [7.74, 6.66, 29.63], [7.73, 4.45, 29.36], [3.88, 6.67, 46.44], [3.88, 4.44, 45.62], [5.81, 5.56, 44.81], [3.87, 4.44, 43.24], [5.81, 5.56, 42.46], [3.87, 6.68, 41.67], [5.8, 5.56, 40.09], [3.87, 6.68, 39.3], [3.87, 4.45, 38.52], [3.87, 6.68, 36.94], [3.87, 4.45, 36.15], [5.8, 5.56, 35.36], [3.88, 4.41, 33.82], [5.84, 5.54, 33.0], [3.87, 6.68, 32.45], [5.74, 5.6, 30.73], [3.87, 6.68, 30.28], [3.87, 4.94, 28.94], [5.81, 3.33, 46.44], [5.81, 1.1, 45.62], [7.74, 2.21, 44.81], [5.8, 1.1, 43.24], [7.74, 2.21, 42.46], [5.8, 3.33, 41.67], [7.73, 2.22, 40.09], [5.8, 3.33, 39.3], [5.8, 1.1, 38.52], [5.8, 3.33, 36.94], [5.8, 1.1, 36.15], [7.73, 2.22, 35.36], [5.78, 1.12, 33.82], [7.73, 2.26, 33.0], [5.77, 3.31, 32.22], [7.75, 2.14, 30.73], [5.82, 3.34, 29.63], [6.22, 0.86, 28.95], [1.94, 3.33, 46.44], [1.94, 1.1, 45.62], [3.88, 2.21, 44.81], [1.94, 1.1, 43.24], [3.87, 2.21, 42.46], [1.94, 3.33, 41.67], [3.87, 2.22, 40.09], [1.94, 3.33, 39.3], [1.94, 1.1, 38.52], [1.94, 3.33, 36.94], [1.94, 1.1, 36.15], [3.87, 2.22, 35.36], [1.96, 1.11, 33.82], [3.87, 2.22, 32.9], [1.97, 3.32, 32.24], [3.87, 2.22, 30.26], [9.65, 3.34, 29.63], [1.52, 0.86, 28.93]], "relaxed_positions_A": [[1.93, 1.12, 7.32], [3.77, 2.18, 8.22], [5.79, 5.69, 8.21], [7.82, 2.18, 8.21], [9.66, 5.58, 8.05], [11.44, 6.61, 9.09], [9.66, 3.51, 9.09], [7.87, 6.61, 9.09], [5.79, 3.35, 8.74], [5.79, 3.35, 11.21], [7.73, 6.69, 11.43], [9.66, 3.35, 11.43], [11.58, 6.69, 11.43], [1.93, 1.12, 12.15], [3.86, 4.46, 12.15], [5.8, 1.12, 12.15], [7.73, 4.46, 12.15], [7.73, 4.46, 14.52], [5.8, 1.12, 14.52], [3.86, 4.46, 14.52], [1.93, 1.12, 14.52], [3.86, 2.23, 15.31], [5.8, 5.58, 15.31], [7.73, 2.23, 15.31], [9.66, 5.58, 15.31], [9.66, 5.58, 17.68], [7.73, 2.23, 17.68], [5.8, 5.58, 17.68], [3.86, 2.23, 17.68], [5.8, 3.35, 18.46], [7.73, 6.69, 18.46], [1.93, 3.35, 18.46], [3.86, 6.69, 18.46], [0.0, 0.0, 20.83], [1.93, 3.35, 20.83], [7.73, 6.69, 20.83], [5.8, 3.35, 20.83], [7.73, 4.46, 21.62], [5.8, 1.12, 21.62], [3.86, 4.46, 21.62], [1.93, 1.12, 21.62], [1.93, 1.11, 23.99], [3.86, 4.46, 23.99], [5.8, 1.11, 23.99], [7.73, 4.46, 23.97], [9.65, 5.57, 24.79], [7.73, 2.24, 24.79], [5.81, 5.57, 24.79], [3.87, 2.23, 24.73], [3.87, 2.22, 27.14], [5.77, 5.58, 27.13], [7.73, 2.19, 27.13], [9.69, 5.59, 27.13], [9.6, 3.37, 27.81], [7.73, 6.62, 27.81], [5.86, 3.37, 27.81], [7.74, 6.68, 46.5], [7.74, 4.45, 45.67], [9.67, 5.56, 44.87], [7.73, 4.45, 43.29], [9.67, 5.56, 42.51], [7.73, 6.68, 41.73], [9.66, 5.57, 40.15], [7.73, 6.68, 39.36], [7.73, 4.45, 38.57], [7.73, 6.68, 36.99], [7.73, 4.45, 36.2], [9.66, 5.57, 35.42], [7.73, 4.45, 33.83], [9.63, 5.55, 33.05], [3.87, 0.06, 32.19], [9.71, 5.59, 30.72], [7.73, 6.66, 29.68], [7.73, 4.45, 29.31], [3.88, 6.68, 46.5], [3.87, 4.45, 45.67], [5.81, 5.56, 44.87], [3.87, 4.45, 43.29], [5.8, 5.56, 42.51], [3.87, 6.68, 41.73], [5.8, 5.57, 40.15], [3.87, 6.68, 39.36], [3.87, 4.45, 38.57], [3.87, 6.68, 36.99], [3.87, 4.45, 36.2], [5.8, 5.57, 35.42], [3.87, 4.42, 33.84], [5.84, 5.54, 33.05], [3.87, 6.68, 32.48], [5.75, 5.6, 30.72], [3.87, 6.68, 30.33], [3.87, 4.95, 28.92], [5.81, 3.33, 46.5], [5.81, 1.1, 45.67], [7.74, 2.22, 44.87], [5.8, 1.1, 43.29], [7.74, 2.22, 42.51], [5.8, 3.34, 41.73], [7.73, 2.22, 40.15], [5.8, 3.34, 39.36], [5.8, 1.1, 38.57], [5.8, 3.34, 36.99], [5.8, 1.1, 36.2], [7.73, 2.22, 35.42], [5.77, 1.12, 33.84], [7.73, 2.26, 33.05], [5.74, 3.3, 32.19], [7.74, 2.17, 30.72], [5.82, 3.35, 29.68], [6.23, 0.86, 28.93], [1.94, 3.33, 46.5], [1.94, 1.1, 45.67], [3.88, 2.22, 44.87], [1.94, 1.1, 43.29], [3.87, 2.22, 42.51], [1.94, 3.34, 41.73], [3.87, 2.22, 40.15], [1.94, 3.34, 39.36], [1.94, 1.1, 38.57], [1.94, 3.34, 36.99], [1.94, 1.1, 36.2], [3.87, 2.22, 35.42], [1.97, 1.12, 33.84], [3.87, 2.22, 32.99], [1.99, 3.3, 32.19], [3.87, 2.22, 30.14], [9.64, 3.35, 29.68], [1.5, 0.86, 28.92]], "largest_force_eV_per_A": 0.025}, "notes_on_the_results": {"warnings": ["AlP's bare levels, and so the dipole, are those of its partly filled plane, and may be far from a real surface's. So may the line-up, where the crystals hardly bond.", "The slab of Na₂O carries a field, by which its levels are put 0.36 eV lower at the interface than in its middle. The values are less sure for that.", "The joined cell has next to no gap in r²SCAN, so the offsets depend on how the states there are filled."]}, "run_times": ["structure search with the learned potential PET-MAD and D3 (128 atoms): 315 s on 16 vCPUs (Intel Xeon).", "r²SCAN+rVV10 potentials and edges of a bulk crystal in our DFT code, 2 runs (2 to 3 atoms): 9 to 12 s each on 16 vCPUs (AMD EPYC).", "HSE06 band edges of a bulk crystal in our DFT code, 2 runs (2 to 3 atoms): 4 to 6 s each on 16 vCPUs (AMD EPYC, Intel Xeon).", "r²SCAN+rVV10 relaxation of a slab in our DFT code, 3 runs (56 to 128 atoms): 67 to 370 s each on 16 vCPUs (AMD EPYC, Intel Xeon).", "r²SCAN+rVV10 single point of a slab in our DFT code, 3 runs (56 to 128 atoms): 17 to 149 s each on 16 vCPUs (AMD EPYC)."]}